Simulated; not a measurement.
{"material": "I4/mcm CuAl₂(110) on Pm-3m CsBr(110)", "family": "metals on semiconductors and insulators", "design": {"substrate": "CsBr", "film": "CuAl2", "fit": 1}, "method": "One abrupt interface between two stoichiometric slabs in vacuum, at 0 K, with the film strained to the substrate. Each crystal was relaxed beforehand in r²SCAN+rVV10 in VASP. The learned potential PET-MAD ranked its faces and endings, and with D3 chose the arrangement, and but for a ferromagnet set the film's thinning and inner displacements and each slab's far face, which DFT holds as they are. r²SCAN+rVV10 in our DFT code (PAW, 480 eV, dipole correction) relaxed up to 6 Å on each side of the interface, and the same atoms of each slab alone, for up to three pairs of endings. The values are those of the pair with the highest work of separation less what its two cuts cost in the potential. Band edges are those of the unstrained bulk crystals in HSE06, plus any spin–orbit shift from r²SCAN in VASP, lined up by the atoms' potentials in each slab's middle, and followed to the interface along any field there.", "check_against_measurements": {"summary": "The barriers were compared with published measurements on 249 pairs, whatever face was measured and with a pair's two barriers related by its measured gap, and were 0.45 eV off for electrons and 0.53 for holes (root mean square), with the largest misses on wide gaps. Their differences between two substrates under one metal beat predicting none, though for electrons only narrowly without the gaps of over 5 eV, but those between two metals on one substrate didn't: they were 0.44 eV off against 0.38, though 70% of those measured at 0.2 eV or more had the right sign. The works were compared with those of 62 pairs, mostly from liquid drops on ceramics or glass and then raised by 28% (the median by which the solid metals' calculated surface energies exceed their liquids' measured surface tensions), and were 0.76 J/m² too high on average, most of all on nitrides, SiC and diamond, and their differences were worse than predicting none (1.04 against 0.54 J/m²). The dipole is unchecked. Where two metals' barriers were calculated to differ by 0.65 eV or more, the measured difference was typically a third of that, so a ranking of metals is the calculation's, and may not hold in real contacts. The 25 electron barriers that were calculated at 0.6 eV or less, with 1.5 eV or more for holes, were 0.5 eV too low on average. About a fifth of the library was added after this comparison: most of its magnets, ordered alloys and semimetals, every crystal of over 24 atoms, and those with Pr, Nd or a noble gas. Eleven electron barriers with those metals, seven of them Cr's, were then 0.77 eV off, or 0.43 without Cr on BN, which was 2.2 eV too low. Three more were stopped unfinished.", "properties": {"electron barrier": {"bar": "missed, with an error in a change of substrate of 0.63 eV, against a bar of 0.40 and 1.31 for predicting no change", "least_change_taken_as_resolved": "0.65 eV"}, "hole barrier": {"bar": "missed, with an error in a change of substrate of 0.80 eV, against a bar of 0.40 and 1.71 for predicting no change", "least_change_taken_as_resolved": "0.8 eV"}}, "failed": {"a barrier's change between two metals on one substrate": "an error of 0.44 eV, against a bar of 0.40 and 0.38 for predicting no change", "work of separation": "an error in a change of 1.04 J/m², against a bar of 0.45 and 0.54 for predicting no change"}}, "known_limit": "Against measurements of liquid metals on crystals with a gap, this method's works of separation did worse than predicting no change. They are those of ideal, clean faces, and can be many times the measured ones, above all on diamond, SiC and nitrides. Where a line on other endings gives only their values, their warnings weren't printed. Such an ending may have a field, charge in its bands, next to no gap or rearranged atoms, as about half of those in a test of junctions did.", "warnings": ["Nothing tests whether the two crystals would react, or whether this interface could be grown. Other faces, endings or oxygen contents can give very different values."], "substrate": {"formula": "CsBr", "space_group": "Pm-3m", "lattice_lengths_A": [4.271, 4.271, 4.271], "face": "(110)", "cells_in_the_ending": 1, "outer_planes_before_relaxing": "CsBr, CsBr at 3.0 Å", "hse06_gap_eV": 5.57, "spin_orbit_coupling_included": true, "bare_ionisation_energy_eV": 6.08, "bare_electron_affinity_eV": 0.51}, "film": {"formula": "CuAl2", "space_group": "I4/mcm", "lattice_lengths_A": [5.99, 5.99, 4.791], "face": "(110)", "cells_in_the_ending": 1, "outer_planes_before_relaxing": "Al, Cu₂ at 0.8 Å, Al at 1.5 Å, Al₂ at 2.9 Å", "bare_work_function_eV": 4.47}, "fit": "5 cells of CuAl₂(110) on 4 of CsBr(110), with [1-10] along [001], in 103.2 Å² and 138 atoms; the film is strained by +0.9% and +0.8% in the plane and −0.5% along its normal", "values": {"electron_barrier_eV": 2.17, "hole_barrier_eV": 3.4, "work_of_separation_J_per_m2": 0.44, "shortest_distance_across_A": 2.63, "interface_dipole_eV": 1.79}, "standard_errors": {}, "definitions": {"electron_barrier_eV": "The substrate's conduction edge less the Fermi level.", "hole_barrier_eV": "The Fermi level less the substrate's valence edge.", "work_of_separation_J_per_m2": "The energy to part the interface into two relaxed slabs, with the film still strained.", "shortest_distance_across_A": "The shortest distance between an atom of the substrate and one of the film.", "interface_dipole_eV": "How far joining raises the film's levels against the substrate's, from where a common vacuum level puts them."}, "search": ["the learned potential PET-MAD, with D3's dispersion, relaxed 32 placings of 2 pairs of endings, and has a work of separation of 0.48 J/m² for this one", "CsBr ends, before relaxing and in one cell of its face, in CsBr, CsBr at 3.0 Å", "CuAl₂ ends, before relaxing and in one cell of its face, in Al, Cu₂ at 0.8 Å, Al at 1.5 Å, Al₂ at 2.9 Å"], "other_endings": ["in the same DFT with CuAl₂ ending in Al₂, Al at 1.3 Å, Cu₂ at 2.1 Å, Al at 2.9 Å, which ranks 0.12 J/m² behind: electron barrier 2.56 eV, hole barrier 3.01 eV, dipole +1.49 eV and work of separation 0.32 J/m²"], "bonding": "shortest distance across 2.63 Å (Al–Br, the film's atom first); contacts within 1.17 times their covalent radii and 0.7 Å of both atoms' shortest: Al–Br 2.9 per nm² at 2.63–2.78 Å, Cu–Cs 7.8 per nm² at 3.60–3.99 Å, Al–Cs 3.9 per nm² at 3.85–3.87 Å", "structure": {"cell_A": [[-8.542, 0.0, 0.0], [-4.271, -12.08, 0.0], [0.0, 0.0, 43.2]], "symbols": "Cs Br Cs Br Cs Br Cs Br Cs Br Cs Br Cs Br Cs Br Cs Br Cs Br Cs Br Cs Br Cs Br Cs Br Cs Br Cs Br Cs Br Cs Br Cs Br Cs Br Cs Br Cs Br Cs Br Cs Br Al Al Al Cu Cu Al Al Al Al Cu Cu Al Al Al Al Cu Cu Al Al Al Al Cu Cu Al Al Al Al Cu Cu Al Al Al Al Cu Cu Al Al Al Al Cu Cu Al Al Al Al Cu Cu Al Al Al Al Cu Cu Al Al Al Al Cu Cu Al Al Al Al Cu Cu Al Al Al Al Cu Cu Al Al Al Al Cu Cu Al Al Al Al Cu Cu Al Al Al Al Cu Cu Al", "substrate_atoms": 48, "positions_from_the_learned_potential_A": [[-8.54, -3.02, 7.08], [-6.41, -0.0, 7.07], [-8.53, -6.03, 10.09], [-6.42, -3.02, 10.08], [-8.54, -3.02, 13.12], [-6.41, -6.04, 13.12], [-8.54, -6.04, 16.14], [-6.41, -3.02, 16.14], [-8.56, -3.01, 19.2], [-6.43, -6.04, 19.2], [-8.64, -6.08, 22.16], [-6.44, -3.21, 22.36], [-4.27, -3.02, 7.08], [-2.14, -0.0, 7.07], [-4.26, -6.03, 10.09], [-2.14, -3.02, 10.08], [-4.27, -3.02, 13.12], [-2.14, -6.04, 13.12], [-4.27, -6.04, 16.14], [-2.14, -3.02, 16.14], [-4.28, -3.01, 19.2], [-2.16, -5.97, 19.16], [-4.26, -6.09, 22.16], [-2.17, -2.76, 22.37], [-8.54, -9.06, 7.08], [-6.41, -6.04, 7.07], [-8.53, -12.07, 10.09], [-6.42, -9.06, 10.08], [-8.54, -9.06, 13.12], [-2.14, 0.0, 13.12], [-4.27, 0.0, 16.14], [-6.41, -9.06, 16.14], [-8.56, -9.04, 19.14], [-6.43, -12.05, 19.2], [-8.64, -12.0, 22.15], [-6.45, -9.04, 22.28], [-4.27, -9.06, 7.08], [-10.68, -6.04, 7.07], [-12.8, -12.07, 10.09], [-10.69, -9.06, 10.08], [-4.27, -9.06, 13.12], [-6.41, 0.0, 13.12], [0.0, 0.0, 16.14], [-10.68, -9.06, 16.14], [-4.28, -9.06, 19.12], [-6.43, -0.05, 19.15], [-12.78, -12.0, 22.15], [-10.72, -9.03, 22.02], [-12.12, -11.42, 36.13], [-9.37, -11.42, 36.13], [-6.47, -1.75, 34.85], [-4.34, -10.21, 34.01], [-8.61, -0.55, 34.01], [-10.75, -11.42, 33.32], [-7.82, -1.75, 31.93], [-5.12, -1.75, 31.93], [-10.74, -11.42, 30.6], [-8.61, -0.54, 29.85], [-4.35, -10.21, 29.85], [-6.47, -1.76, 29.1], [-12.12, -11.42, 27.79], [-9.35, -11.42, 27.79], [-6.46, -1.84, 26.37], [-4.31, -0.57, 25.69], [-4.32, -2.97, 25.68], [-10.73, -11.43, 25.37], [-7.85, -9.0, 36.13], [-5.1, -9.01, 36.13], [-6.47, -11.42, 34.85], [-8.61, -7.79, 34.01], [-8.61, -10.21, 34.01], [-6.48, -9.0, 33.32], [-7.82, -11.42, 31.93], [-5.12, -11.42, 31.93], [-6.47, -9.0, 30.6], [-8.6, -10.21, 29.86], [-8.6, -7.79, 29.86], [-6.47, -11.41, 29.01], [-7.83, -9.0, 27.77], [-5.11, -9.01, 27.77], [-6.46, -11.42, 26.23], [-4.34, -10.22, 25.68], [-8.61, -0.57, 25.69], [-6.46, -9.01, 24.94], [-3.58, -6.59, 36.13], [-9.37, -6.59, 36.13], [-10.74, -9.0, 34.85], [-4.34, -5.38, 34.01], [-4.34, -7.79, 34.01], [-10.75, -6.59, 33.32], [-3.55, -9.0, 31.93], [-9.39, -9.0, 31.93], [-10.74, -6.58, 30.6], [-4.34, -7.79, 29.86], [-4.34, -5.38, 29.85], [-10.74, -9.0, 29.11], [-3.59, -6.59, 27.79], [-9.35, -6.59, 27.79], [-10.73, -9.01, 26.39], [-8.58, -7.8, 25.68], [-8.58, -10.21, 25.68], [-10.73, -6.58, 25.37], [-7.85, -4.17, 36.13], [-5.1, -4.18, 36.13], [-6.47, -6.59, 34.85], [-8.61, -2.96, 34.01], [-8.61, -5.38, 34.01], [-6.48, -4.17, 33.32], [-7.82, -6.59, 31.93], [-5.12, -6.58, 31.93], [-6.47, -4.17, 30.6], [-8.6, -5.38, 29.85], [-8.61, -2.96, 29.87], [-6.47, -6.59, 29.01], [-7.83, -4.16, 27.78], [-5.11, -4.17, 27.77], [-6.46, -6.6, 26.22], [-4.34, -5.37, 25.69], [-4.34, -7.8, 25.68], [-6.46, -4.12, 24.99], [-3.58, -1.75, 36.13], [-0.83, -1.76, 36.13], [-2.2, -4.17, 34.85], [-4.34, -0.55, 34.01], [-4.34, -2.96, 34.01], [-2.2, -1.76, 33.32], [-3.55, -4.17, 31.93], [-9.39, -4.17, 31.93], [-2.2, -1.75, 30.6], [-4.34, -2.96, 29.87], [-4.33, -0.54, 29.85], [-2.2, -4.16, 29.09], [-3.56, -1.77, 27.78], [-0.84, -1.76, 27.77], [-2.19, -4.1, 26.37], [-8.59, -2.97, 25.68], [-8.58, -5.37, 25.69], [-2.19, -1.83, 24.98]], "relaxed_positions_A": [[-8.54, -3.02, 7.08], [-6.41, -0.0, 7.07], [-8.53, -6.03, 10.09], [-6.42, -3.02, 10.08], [-8.54, -3.02, 13.12], [-6.41, -6.04, 13.12], [-8.54, -6.04, 16.14], [-6.41, -3.02, 16.14], [-8.56, -3.01, 19.19], [-6.42, -6.04, 19.15], [-8.63, -6.09, 22.13], [-6.45, -3.22, 22.32], [-4.27, -3.02, 7.08], [-2.14, -0.0, 7.07], [-4.26, -6.03, 10.09], [-2.14, -3.02, 10.08], [-4.27, -3.02, 13.12], [-2.14, -6.04, 13.12], [-4.27, -6.04, 16.14], [-2.14, -3.02, 16.14], [-4.29, -3.01, 19.2], [-2.15, -5.97, 19.12], [-4.26, -6.09, 22.13], [-2.17, -2.77, 22.33], [-8.54, -9.06, 7.08], [-6.41, -6.04, 7.07], [-8.53, -12.07, 10.09], [-6.42, -9.06, 10.08], [-8.54, -9.06, 13.12], [-2.14, 0.0, 13.12], [-4.27, 0.0, 16.14], [-6.41, -9.06, 16.14], [-8.56, -9.05, 19.12], [-6.43, -12.05, 19.15], [-8.63, -11.99, 22.12], [-6.44, -9.04, 22.28], [-4.27, -9.06, 7.08], [-10.68, -6.04, 7.07], [-12.8, -12.07, 10.09], [-10.69, -9.06, 10.08], [-4.27, -9.06, 13.12], [-6.41, 0.0, 13.12], [0.0, 0.0, 16.14], [-10.68, -9.06, 16.14], [-4.28, -9.05, 19.11], [-6.42, -0.05, 19.12], [-12.79, -12.0, 22.12], [-10.71, -9.04, 21.93], [-12.12, -11.43, 36.18], [-9.36, -11.43, 36.19], [-6.47, -1.76, 34.91], [-4.33, -10.22, 34.07], [-8.61, -0.55, 34.07], [-10.74, -11.43, 33.37], [-7.82, -1.76, 31.98], [-5.12, -1.76, 31.98], [-10.74, -11.42, 30.66], [-8.61, -0.55, 29.88], [-4.33, -10.22, 29.88], [-6.47, -1.77, 29.13], [-12.12, -11.44, 27.79], [-9.35, -11.43, 27.79], [-6.46, -1.81, 26.4], [-4.31, -0.57, 25.67], [-4.33, -2.97, 25.69], [-10.73, -11.42, 25.33], [-7.85, -9.01, 36.18], [-5.09, -9.01, 36.19], [-6.47, -11.42, 34.91], [-8.6, -7.8, 34.07], [-8.61, -10.22, 34.07], [-6.47, -9.01, 33.37], [-7.82, -11.42, 31.98], [-5.12, -11.42, 31.98], [-6.47, -9.01, 30.66], [-8.59, -10.21, 29.89], [-8.6, -7.79, 29.88], [-6.47, -11.42, 29.08], [-7.84, -9.01, 27.78], [-5.1, -9.01, 27.78], [-6.47, -11.44, 26.21], [-4.35, -10.21, 25.69], [-8.62, -0.57, 25.66], [-6.46, -9.01, 24.92], [-3.58, -6.59, 36.18], [-9.36, -6.6, 36.19], [-10.74, -9.01, 34.91], [-4.33, -5.38, 34.07], [-4.34, -7.8, 34.07], [-10.74, -6.59, 33.37], [-3.55, -9.01, 31.98], [-9.39, -9.01, 31.98], [-10.74, -6.59, 30.66], [-4.34, -7.8, 29.88], [-4.33, -5.38, 29.88], [-10.74, -9.01, 29.14], [-3.58, -6.59, 27.79], [-9.35, -6.57, 27.78], [-10.74, -9.01, 26.44], [-8.58, -7.8, 25.69], [-8.58, -10.21, 25.68], [-10.74, -6.59, 25.33], [-7.85, -4.18, 36.18], [-5.09, -4.18, 36.19], [-6.47, -6.59, 34.91], [-8.6, -2.97, 34.07], [-8.61, -5.38, 34.07], [-6.47, -4.18, 33.37], [-7.82, -6.59, 31.98], [-5.12, -6.59, 31.98], [-6.47, -4.17, 30.66], [-8.6, -5.38, 29.88], [-8.6, -2.97, 29.9], [-6.47, -6.59, 29.08], [-7.83, -4.17, 27.78], [-5.1, -4.16, 27.78], [-6.46, -6.58, 26.21], [-4.35, -5.36, 25.68], [-4.35, -7.81, 25.68], [-6.46, -4.07, 24.95], [-3.58, -1.76, 36.18], [-0.82, -1.77, 36.19], [-2.2, -4.18, 34.91], [-4.33, -0.55, 34.07], [-4.34, -2.97, 34.07], [-2.2, -1.76, 33.37], [-3.55, -4.18, 31.98], [-9.39, -4.18, 31.98], [-2.2, -1.76, 30.66], [-4.33, -2.97, 29.9], [-4.33, -0.55, 29.88], [-2.19, -4.16, 29.13], [-3.56, -1.77, 27.78], [-0.83, -1.76, 27.78], [-2.19, -4.13, 26.4], [-8.6, -2.97, 25.7], [-8.58, -5.36, 25.66], [-2.2, -1.87, 24.96]], "largest_force_eV_per_A": 0.016}, "run_times": ["structure search with the learned potential PET-MAD and D3 (138 atoms): 123 s on 16 vCPUs (Intel Xeon).", "r²SCAN+rVV10 potentials and edges of a bulk crystal in our DFT code (2 atoms): 4 s on 16 vCPUs (Intel Xeon).", "HSE06 band edges of a bulk crystal in our DFT code (2 atoms): 6 s on 16 vCPUs (AMD EPYC).", "r²SCAN+rVV10 relaxation of a slab in our DFT code, 5 runs (48 to 138 atoms): 25 to 261 s each on 16 vCPUs (AMD EPYC, Intel Xeon).", "r²SCAN+rVV10 single point of a slab in our DFT code, 5 runs (48 to 138 atoms): 52 to 337 s each on 16 vCPUs (AMD EPYC, Intel Xeon)."]}